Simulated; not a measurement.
{"formula": "LaScGa6", "space_group": "P4/mmm", "property": "orbital make-up of the electronic states", "method": {"name": "r²SCAN, with Löwdin's projections of the states", "program": "our DFT code", "known_error": "In our tests on 61 crystals, our DFT code and VASP agreed within 0.05 eV on a centre and 1 point on a share nine times in ten, but another choice of orbitals often changes a share by 10 to 60% of itself, and typically moves a centre by 0.1 eV, or by 0.3 for an early metal's d and 0.7 for a metal's p."}, "notes": ["Our DFT code projects the states on free atoms' orbitals, made orthogonal by Löwdin's method, and our own script averages over energy, so counts and shares are approximate.", "A shell's centre is the mean energy of the middle 80% of its filled states, over all its element's atoms, and its marks are the means around their 10% and 90% points. Its count includes its share of the bonds, so a formally empty shell has one too.", "Energies are from the Fermi level, and states are counted down to −12 eV, or −17 for La 5d, Sc 3d, Ga 4s and Ga 4p. A shell may have gaps between its marks, so its centre is a mean and needn't be a level. Weight in a distant band can pull a mark far out, and the centre too.", "Densities of states are of both spins, and are converged to about 5%, except beside narrow peaks and in dips. Those at the Fermi level are averaged over about 0.1 eV, so beside a steep edge they take in its tail.", "The rest of the states lies in shells that aren't named, such as most elements' outer s, or in no orbital, as between the atoms. Most metals' empty p shells aren't projected on, so their neighbours' counts and shares take in part of that weight.", "The d shells of La and Sc are wide enough to take in part of the neighbours' states, so their weight in the filled states and at the Fermi level can be too high.", "The f shell of La is empty in the free atom, so its count is mixed in from other states, and its weight in the filled states and at the Fermi level depends much on the projection."], "values": {"filled_shells": {"La 5d": {"electrons_per_atom": 2.6, "centre_eV": -2.59, "lower_mark_eV": -6.5, "upper_mark_eV": -0.5}, "La 4f": {"electrons_per_atom": 0.2, "centre_eV": -1.38, "lower_mark_eV": -4.6, "upper_mark_eV": -0.1}, "Sc 3d": {"electrons_per_atom": 2.0, "centre_eV": -1.98, "lower_mark_eV": -5.9, "upper_mark_eV": -0.3}, "Ga 4s": {"electrons_per_atom": 1.2, "centre_eV": -5.87, "lower_mark_eV": -9.1, "upper_mark_eV": -2.3}, "Ga 4p": {"electrons_per_atom": 1.9, "centre_eV": -3.22, "lower_mark_eV": -8.7, "upper_mark_eV": -0.6}}, "states_at_the_fermi_level_per_eV_per_atom": 0.47, "mean_states_per_eV_per_atom_in_ranges_from_the_fermi_level": {"−1.5 to 0 eV": 0.48, "−0.3 to 0 eV": 0.49, "0 to 0.3 eV": 0.36, "0 to 1.5 eV": 0.42}, "shares_at_the_fermi_level_percent": {"Ga 4p": 45, "Sc 3d": 19, "Ga 4s": 15, "La 5d": 14, "La 4f": 4, "the rest": 3}, "states_at_the_fermi_level_per_eV_per_atom_of_its_element": {"La 5d": 0.52, "La 4f": 0.15, "Sc 3d": 0.71, "Ga 4s": 0.092, "Ga 4p": 0.28}}, "structure": {"cell": {"a": 4.288, "c": 8.487}, "sites": [["La", "1a", 0, 0, 0], ["Sc", "1b", 0, 0, 0.5], ["Ga", "1c", 0.5, 0.5, 0], ["Ga", "1d", 0.5, 0.5, 0.5], ["Ga", "4i", 0, 0.5, 0.2692]], "relaxed_in": "r²SCAN", "starting_structure": "a guess, made by putting other elements into a known structure and scaling its cell"}, "ground_state": {"method": "r²SCAN", "program": "our DFT code", "energy_above_hull_meV_per_atom": 125, "magnetic_order": "none"}, "notes_on_the_results": {"notes": ["Within 1.5 eV of the Fermi level the density of states, per eV and atom and averaged over about 0.1 eV, is highest (0.65) at −1.40 eV. It stays above half of that from −2.38 to +0.18 eV, which reaches beyond those 1.5 eV. Within 1.5 eV of the Fermi level it is lowest (0.24) at +0.30 eV."]}, "run_times": {"this_property": ["Our DFT code, r²SCAN single point with density of states (8 atoms, 320 k-points, 1,800-point k-mesh for the density of states): 11 s on 16 vCPUs (AMD EPYC)."]}}